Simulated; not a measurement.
{"subject": "A substitution in water: the Si–O bond of SiH₂(SiH₃)–OH, attacked in water by water, with 3 further water molecules", "context": "The cluster is a free molecule that stands for one site of silicon, with no lattice to hold it. The etchant is met in rinses and every aqueous bath. Clusters and etchants are crossed systematically, so this needn't be a workable etch, and one step's rate isn't a film's etch rate.", "cluster_smiles": "[SiH3][SiH2:1][OH:2]", "etchant_smiles": "[OH2:3]", "numbered_atoms": "1 is the centre, 2 leaves it, and 3 or an atom like it attacks. Protons on N, O, S and halogens are free to move, so the names are of the starting forms.", "total_charge": 0, "method": {"search": "A learned potential (OrbMol-v2), with a correction for the solvent that we fitted to DFT, searched at random for the complexes, intermediates and saddles, with protons passing directly or by way of the other molecules. It kept only paths on which the named etchant breaks the named bond, though a water may bind the centre too, and which leave the cluster's other bonds whole. So an attack by another of the molecules, on another bond or on a capping group may be faster. Most of that search ran on a quicker network that we taught to copy the potential, which then refined the lowest. All structures are closed shells, so no path by way of radicals, or of the solid's own electrons and holes, was searched.", "structures_and_vibrations": "B3LYP-D4 in PySCF, in a C-PCM continuum of water with SMD's radii (but at least 2 Å for metals), then converged the lowest candidates, followed each saddle downhill to both its ends by relaxations in short steps, and gave the vibrations, by differences of its forces. Its basis is def2-SVP on H to F, and def2-TZVP on heavier atoms without the main groups' f functions, with diffuse functions on N, chalcogens and halogens. Every structure, vibration and energy here is from DFT or beyond. ", "energies": "Final energies are single points by PySCF, in the def2-TZVPD basis with density fitting, in SMD's continuum of water at 25 °C, with SMD18's radii for Br and I and at least 2 Å for each metal. Elements past Kr have def2's scalar-relativistic core potentials, and there is no other relativity, no spin–orbit coupling and no counterpoise correction. The second continuum is C-PCM, with 1.2 times the van der Waals radii (1.32 Å for H, and at least 2.4 Å for metals) and no surface tensions. The values in a vacuum are on the same structures. There most ions with two or more negative charges don't bind their last electrons, which only the basis holds in. CCSD(T) is a composite estimate of its basis limit in a vacuum, with ωB97M-V's solvation energy added: Hartree–Fock in quadruple zeta, MP2's correlation extrapolated from triple and quadruple zeta (both by PySCF), and Psi4's DLPNO-CCSD(T) less its local MP2 in triple zeta, with its normal cut-offs, but for a tight one on pairs and looser ones on triples. The bases are jun-cc-pV(n+d)Z for H, B to F and Al to Cl, cc-pwCVnZ for the d block, and aug-cc-pwCVnZ less its highest diffuse shell for the heavier p block, with core potentials from Cu on. The d block's outer cores and the heavier p block's d shells are correlated, and other cores are frozen. On 14 small reactions of ours, the local approximation was 0.014 eV (0.6% of their mean size) from canonical CCSD(T) on average, and at most 0.04 eV (3%), and bound every complex a little too weakly.", "charges_and_bond_orders": "Charges, Wiberg's bond orders (both in intrinsic atomic orbitals) and frontier levels are ωB97M-V's in SMD. Atoms are numbered by their lines in that point's own structure, and angles are in degrees.", "free_energies": "A free energy adds to each method's energy the zero-point and thermal terms of a rigid rotor and harmonic oscillator, with Grimme's free-rotor entropy for soft modes, at 1 mol/L. Each state is the lowest arrangement that was found for it, with no symmetry number or entropy of conformers, so values are for one bond. Changes of conformer and of hydrogen bonds, the moves of protons away from an intermediate's centre or within the reactants' and products' complexes, and a metal's uptake of water are all taken to be fast.", "barriers_and_rates": "The barrier is the largest rise in free energy along the path, from the separate reactants, their complex, or any intermediate that is reached before that rise's top. B3LYP-D4, with estimated thermal terms, judges which minima off the path are so reached. But where such a minimum seemed deep enough to raise the barrier, and its way in lay within about 30 kJ/mol of that top, ωB97M-V at 25 °C settles it for all methods. Every method's barrier is along the path that is lowest by ωB97M-V, which needn't be its own lowest. Rates are Eyring's, with no tunnelling or recrossing. The continuum is that of pure water at 25 °C at every temperature, which is a rough stand-in for a hot or concentrated bath, and its own entropy is counted in the energy. Bringing molecules together costs a gas's entropy here, so a barrier from the separate reactants probably grows too fast with temperature, by roughly 15 kJ/mol in 100 K, and these rates give no reliable activation energy."}, "known_errors": "These calculations missed their check against measurements, in every method. On 31 measured rates of molecules in water, ωB97M-V's barriers are 13 kJ/mol (17%) off on average, which is over a hundredfold in rate. It orders 49 of 53 clearly different pairs of molecules' rates rightly, but its differences are about as far off as the measured ones are large. Against 19 etch rates of Si, Ge and their compounds, each taken as one site's barrier, it's 27 kJ/mol (30%) off, and orders only 16 of 21 clear pairs rightly, so it doesn't predict selectivities. Its 22 activation energies are 30 kJ/mol (51%) too low on average. No molecule tested an oxidation, fluoride's attack on Si, or any bond of Si or Ge but Si–O, and nothing tested HfO₂, ZrO₂, a low-k film or any III–V compound but AlN. For Si–O bonds, ωB97M-V's barriers are 13 kJ/mol (19%) too high on average for four methylsiloxanes with H₃O⁺ and OH⁻, but 30 (30%) too low against six etch rates of silica. In our own tests, three new searches in place of the one, with an earlier and less thorough way of following them up, moved 102 barriers by 4 kJ/mol (6%) on average, 13 of them by over 10, and by at most 26. Converging and vibrating the structures again in a triple-zeta basis on every atom moved 21 smaller cases' barriers by 1.2 kJ/mol (1.4%) on average, and by at most 4. The forces leave out the grid's response. Adding it, on a finer grid, moved 34 structures' free energies by 0.3 kJ/mol on average (0.4% of a typical barrier), and by at most 3.", "separate_reactants": {"about": "The zero of every level is the cluster alone at 1 mol/L, and the etchant together with its waters at 13.8 mol/L, which is pure water's 55.3 shared among such clusters, each in the continuum.", "cluster": {"centre": "Si2", "centre's_charge": 0.87, "centre's_neighbours": [{"atoms": "Si2–O1", "group": "OH, which leaves", "length_ang": 1.669, "bond_order": 0.75, "charge": -0.92, "hydrogen_bonds_accepted": 0}, {"atoms": "Si2–Si3", "group": "SiH₃", "length_ang": 2.346, "bond_order": 0.99, "charge": 0.37, "angle_from_the_leaving_atom": 106}, {"atoms": "Si2–H5", "group": "H", "length_ang": 1.489, "bond_order": 0.91, "charge": -0.18, "angle_from_the_leaving_atom": 110}, {"atoms": "Si2–H6", "group": "H", "length_ang": 1.489, "bond_order": 0.9, "charge": -0.18, "angle_from_the_leaving_atom": 111}], "highest_filled_eV": -10.13, "lowest_empty_eV": 0.879}, "etchant_with_its_waters": {"molecules": "4 H₂O", "highest_filled_eV": -11.552}}, "mechanism": "associative: the centre takes a new group, and the bond breaks afterwards", "lowest_path_found": [{"point": "the reactants' complex", "molecules": "Si₂H₆O + 4 H₂O", "free_energy_at_25_C_kJ_per_mol": {"ωB97M-V": 17.0, "PBE0-D3(BJ)": 11.0, "r²SCAN-D4": 11.5, "LC-ωPBE-D3(BJ)": 15.7, "CCSD(T)": 18.5, "ωB97M-V in C-PCM": 17.4}, "energy_without_thermal_terms_by_ωB97M-V_kJ_per_mol": -28.5, "centre": "Si2", "centre's_charge": 0.86, "centre's_neighbours": [{"atoms": "Si2–O3", "group": "OH, which leaves", "length_ang": 1.663, "bond_order": 0.75, "charge": -0.91, "hydrogen_bonds_accepted": 1}, {"atoms": "Si2–Si1", "group": "SiH₃", "length_ang": 2.353, "bond_order": 0.97, "charge": 0.34, "angle_from_the_leaving_atom": 112}, {"atoms": "Si2–H11", "group": "H", "length_ang": 1.485, "bond_order": 0.93, "charge": -0.16, "angle_from_the_leaving_atom": 106}, {"atoms": "Si2–H12", "group": "H", "length_ang": 1.489, "bond_order": 0.91, "charge": -0.17, "angle_from_the_leaving_atom": 111}]}, {"point": "saddle 1", "what": "Between the two ends of its descents, Si2–O5 forms, H16 moves from O5 to O6 and H18 moves from O6 to O7.", "unstable_mode_per_cm": "698i", "that_mode_mostly_changes": ["O7–H18", "O6–H18"], "free_energy_at_25_C_kJ_per_mol": {"ωB97M-V": 92.5, "PBE0-D3(BJ)": 81.7, "r²SCAN-D4": 75.1, "LC-ωPBE-D3(BJ)": 90.4, "CCSD(T)": 105.2, "ωB97M-V in C-PCM": 99.0}, "energy_without_thermal_terms_by_ωB97M-V_kJ_per_mol": 48.8, "note": "By ωB97M-V, with the thermal terms, it lies under a neighbouring minimum, and so is no barrier from that side.", "centre": "Si2", "centre's_charge": 0.94, "centre's_neighbours": [{"atoms": "Si2–O3", "group": "OH, which leaves", "length_ang": 1.737, "bond_order": 0.62, "charge": -0.88, "hydrogen_bonds_accepted": 1}, {"atoms": "Si2–Si1", "group": "SiH₃", "length_ang": 2.361, "bond_order": 0.92, "charge": 0.29, "angle_from_the_leaving_atom": 122}, {"atoms": "Si2–O5", "group": "OH", "length_ang": 1.852, "bond_order": 0.44, "charge": -0.88, "hydrogen_bonds_accepted": 1, "angle_from_the_leaving_atom": 88}, {"atoms": "Si2–H11", "group": "H", "length_ang": 1.5, "bond_order": 0.86, "charge": -0.21, "angle_from_the_leaving_atom": 119}, {"atoms": "Si2–H12", "group": "H", "length_ang": 1.569, "bond_order": 0.75, "charge": -0.31, "angle_from_the_leaving_atom": 90}], "other_changing_bonds": [{"atoms": "O5–H16", "length_ang": 1.449, "bond_order": 0.24}, {"atoms": "O6–H16", "length_ang": 1.059, "bond_order": 0.6}, {"atoms": "O6–H18", "length_ang": 1.202, "bond_order": 0.43}, {"atoms": "O7–H18", "length_ang": 1.219, "bond_order": 0.41}]}, {"point": "intermediate 1", "what": "an adduct", "molecules": "Si₂H₇O₂⁻ + H₃O⁺ + 2 H₂O", "free_energy_at_25_C_kJ_per_mol": {"ωB97M-V": 95.7, "PBE0-D3(BJ)": 88.3, "r²SCAN-D4": 81.9, "LC-ωPBE-D3(BJ)": 92.8, "CCSD(T)": 111.7, "ωB97M-V in C-PCM": 103.7}, "energy_without_thermal_terms_by_ωB97M-V_kJ_per_mol": 45.1, "centre": "Si2", "centre's_charge": 0.89, "centre's_neighbours": [{"atoms": "Si2–O3", "group": "OH, which leaves", "length_ang": 1.854, "bond_order": 0.47, "charge": -0.91, "hydrogen_bonds_accepted": 1}, {"atoms": "Si2–Si1", "group": "SiH₃", "length_ang": 2.373, "bond_order": 0.92, "charge": 0.27, "angle_from_the_leaving_atom": 91}, {"atoms": "Si2–O5", "group": "OH", "length_ang": 1.855, "bond_order": 0.47, "charge": -0.91, "hydrogen_bonds_accepted": 1, "angle_from_the_leaving_atom": 169}, {"atoms": "Si2–H11", "group": "H", "length_ang": 1.493, "bond_order": 0.89, "charge": -0.2, "angle_from_the_leaving_atom": 94}, {"atoms": "Si2–H12", "group": "H", "length_ang": 1.488, "bond_order": 0.88, "charge": -0.2, "angle_from_the_leaving_atom": 85}]}, {"point": "saddle 2", "what": "Between the two ends of its descents, Si2–O3 breaks, H16 moves from O5 to O7 and H21 moves from O7 to O3.", "unstable_mode_per_cm": "300i", "that_mode_mostly_changes": ["O7–H16", "O5–H16"], "free_energy_at_25_C_kJ_per_mol": {"ωB97M-V": 91.9, "PBE0-D3(BJ)": 83.3, "r²SCAN-D4": 75.8, "LC-ωPBE-D3(BJ)": 88.5, "CCSD(T)": 106.5, "ωB97M-V in C-PCM": 97.9}, "energy_without_thermal_terms_by_ωB97M-V_kJ_per_mol": 48.7, "note": "By ωB97M-V, with the thermal terms, it lies under a neighbouring minimum, and so is no barrier from that side.", "centre": "Si2", "centre's_charge": 0.87, "centre's_neighbours": [{"atoms": "Si2–O3", "group": "OH, which leaves", "length_ang": 1.875, "bond_order": 0.46, "charge": -0.9, "hydrogen_bonds_accepted": 1}, {"atoms": "Si2–Si1", "group": "SiH₃", "length_ang": 2.357, "bond_order": 0.94, "charge": 0.32, "angle_from_the_leaving_atom": 93}, {"atoms": "Si2–O4", "group": "OH", "length_ang": 1.842, "bond_order": 0.48, "charge": -0.92, "hydrogen_bonds_accepted": 1, "angle_from_the_leaving_atom": 170}, {"atoms": "Si2–H11", "group": "H", "length_ang": 1.498, "bond_order": 0.88, "charge": -0.22, "angle_from_the_leaving_atom": 90}, {"atoms": "Si2–H12", "group": "H", "length_ang": 1.489, "bond_order": 0.89, "charge": -0.2, "angle_from_the_leaving_atom": 85}], "other_changing_bonds": [{"atoms": "O3–H21", "length_ang": 1.519, "bond_order": 0.2}, {"atoms": "O5–H16", "length_ang": 1.133, "bond_order": 0.5}, {"atoms": "O7–H16", "length_ang": 1.306, "bond_order": 0.34}, {"atoms": "O7–H21", "length_ang": 1.037, "bond_order": 0.64}]}, {"point": "the products' complex", "molecules": "Si₂H₆O + 4 H₂O", "free_energy_at_25_C_kJ_per_mol": {"ωB97M-V": 15.5, "PBE0-D3(BJ)": 9.4, "r²SCAN-D4": 10.0, "LC-ωPBE-D3(BJ)": 14.4, "CCSD(T)": 17.1, "ωB97M-V in C-PCM": 16.4}, "energy_without_thermal_terms_by_ωB97M-V_kJ_per_mol": -29.2, "centre": "Si2", "centre's_charge": 0.86, "centre's_neighbours": [{"atoms": "Si2–O3", "group": "OH₂, which leaves", "length_ang": 4.764, "bond_order": 0, "charge": -0.79, "hydrogen_bonds_accepted": 1}, {"atoms": "Si2–Si1", "group": "SiH₃", "length_ang": 2.354, "bond_order": 0.96, "charge": 0.33}, {"atoms": "Si2–O4", "group": "OH", "length_ang": 1.663, "bond_order": 0.75, "charge": -0.91, "hydrogen_bonds_accepted": 1}, {"atoms": "Si2–H11", "group": "H", "length_ang": 1.484, "bond_order": 0.93, "charge": -0.16}, {"atoms": "Si2–H12", "group": "H", "length_ang": 1.489, "bond_order": 0.91, "charge": -0.17}]}], "barrier": {"at_25_C_kJ_per_mol": {"ωB97M-V": 95.7, "PBE0-D3(BJ)": 88.3, "r²SCAN-D4": 81.9, "LC-ωPBE-D3(BJ)": 92.8, "CCSD(T)": 111.7, "ωB97M-V in C-PCM": 103.7}, "range_over_the_methods_kJ_per_mol": 29.8, "that_range_as_percent_of_ωB97M-V's_barrier": 31, "by_ωB97M-V_it_runs": "from the separate reactants to intermediate 1", "its_parts_by_ωB97M-V_kJ_per_mol": {"energy_in_a_vacuum": 67.5, "the_continuum": -22.4, "zero_point_energy": 5.4, "thermal_enthalpy": -3.3, "minus_T_times_entropy": 48.5}, "the_same_rise_by_the_structures'_B3LYP-D4_kJ_per_mol": 101.4}, "rates": [{"celsius": 25, "barrier_by_ωB97M-V_kJ_per_mol": 95.7, "log10_of_the_rate_per_second_in_pure_water": {"ωB97M-V": -4.0, "PBE0-D3(BJ)": -2.7, "r²SCAN-D4": -1.6, "LC-ωPBE-D3(BJ)": -3.5, "CCSD(T)": -6.8, "ωB97M-V in C-PCM": -5.4}}, {"celsius": 80, "barrier_by_ωB97M-V_kJ_per_mol": 105.1, "log10_of_the_rate_per_second_in_pure_water": {"ωB97M-V": -2.7, "PBE0-D3(BJ)": -1.6, "r²SCAN-D4": -0.6, "LC-ωPBE-D3(BJ)": -2.3, "CCSD(T)": -5.0, "ωB97M-V in C-PCM": -3.9}}, {"celsius": 160, "barrier_by_ωB97M-V_kJ_per_mol": 119.0, "log10_of_the_rate_per_second_in_pure_water": {"ωB97M-V": -1.4, "PBE0-D3(BJ)": -0.5, "r²SCAN-D4": 0.3, "LC-ωPBE-D3(BJ)": -1.0, "CCSD(T)": -3.3, "ωB97M-V in C-PCM": -2.4}}], "another_path": {"mechanism": "direct: no adduct of the new group was found to lie on the path", "points": ["the reactants' complex", {"point": "saddle 3", "what": "Between the two ends of its descents, Si2–O7 forms, Si2–O3 breaks, H14 moves from O4 to O5, H17 moves from O5 to O3, H19 moves from O6 to O4 and H20 moves from O7 to O6.", "unstable_mode_per_cm": "512i", "that_mode_mostly_changes": ["O6–H19", "O4–H19"], "free_energy_at_25_C_kJ_per_mol": {"ωB97M-V": 95.9, "PBE0-D3(BJ)": 85.1, "r²SCAN-D4": 75.9, "LC-ωPBE-D3(BJ)": 94.1, "CCSD(T)": 108.9, "ωB97M-V in C-PCM": 101.1}, "energy_without_thermal_terms_by_ωB97M-V_kJ_per_mol": 51.6, "centre": "Si2", "centre's_charge": 0.94, "centre's_neighbours": [{"atoms": "Si2–O3", "group": "OH, which leaves", "length_ang": 1.82, "bond_order": 0.45, "charge": -0.92, "hydrogen_bonds_accepted": 1}, {"atoms": "Si2–Si1", "group": "SiH₃", "length_ang": 2.368, "bond_order": 0.92, "charge": 0.27, "angle_from_the_leaving_atom": 96}, {"atoms": "Si2–O7", "group": "OH", "length_ang": 1.737, "bond_order": 0.61, "charge": -0.85, "hydrogen_bonds_accepted": 1, "angle_from_the_leaving_atom": 84}, {"atoms": "Si2–H11", "group": "H", "length_ang": 1.568, "bond_order": 0.77, "charge": -0.3, "angle_from_the_leaving_atom": 173}, {"atoms": "Si2–H12", "group": "H", "length_ang": 1.505, "bond_order": 0.86, "charge": -0.23, "angle_from_the_leaving_atom": 92}], "other_changing_bonds": [{"atoms": "O4–H14", "length_ang": 1.031, "bond_order": 0.64}, {"atoms": "O4–H19", "length_ang": 1.183, "bond_order": 0.44}, {"atoms": "O5–H14", "length_ang": 1.528, "bond_order": 0.19}, {"atoms": "O6–H19", "length_ang": 1.234, "bond_order": 0.4}, {"atoms": "O6–H20", "length_ang": 1.025, "bond_order": 0.66}, {"atoms": "O7–H20", "length_ang": 1.537, "bond_order": 0.18}]}, "the products' complex"], "barrier_at_25_C_kJ_per_mol": {"ωB97M-V": 95.9, "PBE0-D3(BJ)": 85.1, "r²SCAN-D4": 75.9, "LC-ωPBE-D3(BJ)": 94.1, "CCSD(T)": 108.9, "ωB97M-V in C-PCM": 101.1}}, "other_saddles_or_held_points": {"about": "These are the structures' own B3LYP-D4 energies, with no thermal terms, above the reactants' complex. None is on the paths above.", "list": [{"between": ["the products' complex", "an adduct"], "is_a_saddle": true, "energy_kJ_per_mol": 85.1, "changing_bonds_ang": ["Si–O 1.91"]}, {"between": ["the reactants' complex", "an adduct"], "is_a_saddle": true, "energy_kJ_per_mol": 92.5, "changing_bonds_ang": ["O–H 1.54", "O–H 1.54", "O–H 1.02", "O–H 1.22", "O–H 1.03", "O–H 1.20"]}, {"between": ["the products' complex", "an adduct"], "is_a_saddle": true, "energy_kJ_per_mol": 100.1, "changing_bonds_ang": ["Si–O 1.85", "O–H 1.49", "O–H 1.50", "O–H 1.04", "O–H 1.16", "O–H 1.26", "O–H 1.04"]}]}, "starts_in_the_search": 9990, "series": ["Si–OH, with H or SiH₃ on the centre, in which what changes is the number of SiH₃ groups on the centre", "SiH₂(SiH₃)–OH with each etchant"], "structures_ang": {"the separate cluster": ["O 1.200 1.192 0.939", "Si -0.329 0.684 0.506", "Si -0.036 -1.177 -0.893", "H 1.281 1.957 1.530", "H -1.120 0.325 1.715", "H -1.060 1.772 -0.199", "H 0.677 -2.265 -0.173", "H -1.366 -1.682 -1.326", "H 0.752 -0.807 -2.098"], "the reactants' complex": ["Si 2.242 0.572 -0.521", "Si 0.433 1.708 -1.509", "O -1.003 1.377 -0.738", "O -0.951 1.290 1.902", "O -0.369 -2.589 0.052", "O 0.069 -1.180 2.349", "O -2.230 -1.039 -1.217", "H 2.367 0.931 0.917", "H 2.072 -0.901 -0.625", "H 3.506 0.949 -1.210", "H 0.251 1.280 -2.919", "H 0.706 3.172 -1.502", "H -0.997 1.386 0.266", "H -0.567 0.397 2.111", "H -0.324 1.930 2.272", "H -1.032 -2.063 -0.464", "H 0.447 -2.538 -0.469", "H -0.389 -1.653 3.059", "H -0.095 -1.717 1.530", "H -1.832 -0.142 -1.110", "H -2.304 -1.172 -2.174"], "saddle 1": ["Si -1.518 1.305 -0.863", "Si 0.498 1.866 0.229", "O 1.262 0.786 1.355", "O -1.652 -2.253 1.397", "O 1.497 1.066 -1.110", "O 1.238 -1.388 -1.525", "O 0.928 -1.792 0.832", "H -2.321 0.394 0.012", "H -1.480 0.653 -2.207", "H -2.350 2.539 -1.012", "H 1.148 3.183 -0.073", "H -0.365 2.465 1.395", "H 0.977 0.970 2.263", "H -2.007 -3.057 0.986", "H -2.170 -1.529 1.009", "H 1.337 -0.338 -1.432", "H 2.452 1.210 -1.008", "H 1.045 -1.686 -0.377", "H 0.433 -1.558 -2.041", "H -0.029 -1.994 1.038", "H 1.076 -0.842 1.129"], "intermediate 1": ["Si 1.589 -1.222 0.500", "Si 0.939 1.045 0.759", "O 1.607 1.469 -0.919", "O -2.132 -0.549 1.259", "O -0.042 0.636 2.279", "O -0.201 0.435 -2.495", "O -2.021 -0.730 -1.232", "H 0.571 -2.008 -0.259", "H 1.768 -1.940 1.798", "H 2.869 -1.384 -0.256", "H 1.916 1.907 1.487", "H -0.327 1.652 0.264", "H 2.519 1.189 -1.089", "H -2.028 -0.617 -0.174", "H -2.920 -0.043 1.512", "H 0.431 0.131 2.958", "H -1.348 -0.096 1.720", "H 0.538 0.858 -1.939", "H -0.580 1.153 -3.026", "H -1.233 -0.211 -1.720", "H -1.915 -1.677 -1.428"], "saddle 2": ["Si -0.701 0.469 -3.180", "Si -0.116 0.036 -0.939", "O 0.238 1.843 -0.585", "O -0.566 -1.749 -0.993", "O 0.283 -0.289 2.987", "O -0.072 -2.364 1.534", "O 0.839 1.820 1.897", "H -2.127 0.904 -3.284", "H -0.566 -0.719 -4.075", "H 0.108 1.563 -3.796", "H 1.317 -0.297 -0.663", "H -1.151 0.165 0.124", "H -0.011 -2.274 -1.591", "H -0.546 -0.175 3.483", "H 0.713 -2.932 1.565", "H 0.514 0.682 2.450", "H 0.149 -1.099 2.357", "H -0.254 -2.203 0.555", "H 0.990 2.198 -1.083", "H 0.366 2.540 2.344", "H 0.593 1.881 0.892"], "the products' complex": ["Si 1.745 -1.393 -0.824", "Si -0.489 -2.128 -0.912", "O 0.846 1.283 2.134", "O -1.551 -0.953 -0.401", "O 0.810 2.471 -0.326", "O -1.313 1.383 -1.611", "O -1.432 -0.232 2.249", "H 1.944 -0.197 -1.685", "H 2.650 -2.472 -1.306", "H 2.135 -1.038 0.567", "H -0.692 -3.283 -0.002", "H -0.817 -2.561 -2.299", "H 0.024 0.734 2.203", "H -1.506 -0.063 -0.863", "H 1.573 0.641 2.161", "H 0.857 2.033 0.563", "H 1.614 2.187 -0.788", "H -0.550 1.824 -1.151", "H -2.068 1.978 -1.489", "H -1.559 -0.500 1.307", "H -2.220 0.286 2.474"], "saddle 3": ["Si 0.249 -2.217 -1.965", "Si -0.581 -1.758 0.204", "O -1.305 -0.144 -0.224", "O 0.765 3.027 0.735", "O 0.342 1.579 -1.323", "O 0.055 1.463 2.435", "O 0.330 -0.850 1.372", "H 1.727 -1.982 -2.014", "H 0.071 -3.666 -2.293", "H -0.312 -1.456 -3.125", "H 0.150 -3.050 0.711", "H -1.938 -2.339 0.494", "H -2.056 -0.264 -0.824", "H 0.633 2.509 -0.146", "H 1.717 3.200 0.830", "H -0.120 2.021 -2.052", "H -0.317 0.913 -0.942", "H -0.882 1.612 2.645", "H 0.421 2.283 1.589", "H 0.120 0.532 2.012", "H 0.932 -1.413 1.879"]}, "run_times": ["search by a learned potential (OrbMol-v2) plus a model of solvation, 2 runs (12 to 21 atoms): 287 to 1,393 s each on 16 vCPUs (AMD EPYC, Intel Xeon).", "convergence of saddles, with the descents to their ends, by B3LYP-D4 in C-PCM water, in PySCF, 8 runs (21 atoms): 163 to 764 s each on 8 vCPUs (AMD EPYC, Intel Xeon).", "relaxation of the lowest candidates by B3LYP-D4 in C-PCM water, in PySCF, 4 runs (21 atoms): 36 to 292 s each on 8 vCPUs (AMD EPYC, Intel Xeon).", "vibrations by B3LYP-D4 in C-PCM water, in PySCF, 6 runs (21 atoms): 306 to 415 s each on 16 vCPUs (AMD EPYC, Intel Xeon).", "def2-TZVPD single points in PySCF, in four functionals in SMD water, and in ωB97M-V also in C-PCM and a vacuum, 14 runs (3 to 21 atoms): 18 to 477 s each on 4 vCPUs (AMD EPYC, Intel Xeon).", "search by a learned potential (OrbMol-v2) plus a model of solvation, 2 runs (3 to 9 atoms): 10 to 26 s each on 4 vCPUs (AMD EPYC).", "relaxation of the lowest candidates by B3LYP-D4 in C-PCM water, in PySCF, 3 runs (3 to 12 atoms): 17 to 133 s each on 4 vCPUs (AMD EPYC).", "vibrations by B3LYP-D4 in C-PCM water, in PySCF, 3 runs (3 to 12 atoms): 7 to 235 s each on 4 vCPUs (AMD EPYC, Intel Xeon)."]}